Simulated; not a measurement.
{"subject": "Diffusion of Ag along the (11-22)[1-100] symmetric tilt boundary of Ru (hcp)", "series": ["Solutes and the host's own atoms diffusing along the (11-22)[1-100] symmetric tilt boundary of Ru (hcp), in which the moving element changes", "Diffusion of Ag along grain boundaries of Ru (hcp), in which the boundary changes", "Diffusion of Ag along the (11-22)[1-100] symmetric tilt boundary of metals, in which the host changes"], "method": "Plane-wave PAW r²SCAN in our DFT code, at a cutoff of 450 eV, with no spin–orbit coupling, zero-point energy, tunnelling or entropy. The periodic cell has 176 sites and one defect, 10.1 Å from its images. Its size is fixed, as are the atoms at its second boundary, 12.7 Å away. The perfect crystal's cell has 96 sites, and meshes that are about as dense. A learned potential proposed the defect's forms and the hops between them, some of several atoms at once, within about 4.5 Å of the boundary. An optimiser of ours then relaxed on r²SCAN's forces the forms that might be lowest, and the forms and saddles of the lowest routes, aiming at 0.03 eV/Å, on 4 k-points and with a Gaussian smearing of 0.25 eV. Those runs had no spin. It passed by those of the host's hops that the potential, corrected by the case's DFT results, put about 0.3 eV or more under their route's top. Hops in which atoms pass from site to site in a ring round the cell were left out. Each relaxed hop was traced from end to end, in steps that move no atom by more than about 1 Å, so a short one may have no points but its ends and its top. No frequencies were calculated. Each energy is a single point on 25 k-points, with a search for lower electronic states, extrapolated from a smearing of 0.15 eV. There the program solves a few k-points and interpolates to the rest, and the search's trials take a coarser mesh. The other methods are such single points on r²SCAN's deciding structures, on 25 k-points, scaled to their own volume of Ru: PBEsol (360 eV, lengths × 0.9954) and RPBE (360 eV, lengths × 1.0116). Lengths, charges and moments are r²SCAN's. A route is a chain of hops that carries Ag on without end, at least partly along the named direction, and its migration barrier is its highest point over that defect's lowest form. A guest and its vacancy or extra atom travel together, within about half the cell's width, so routes on which they part are left out. Each activation energy counts from the lowest state in its own cell, so where the boundary binds the mover it can have a higher one than the crystal and still carry more. An activation energy adds the cost of forming that defect from the lowest state of Ag in the same cell, with the host's atoms taken from or given to the perfect crystal.", "known_errors": "In random cases without a gap, a second search, twice as hard and on another potential, changed the easiest direction's value by 0.03 eV on average (2% of the mean value), and by over 0.1 eV in 4 of 32, and the other direction's by 0.02 eV on average (1% of the mean value), and by over 0.1 eV in 3 of 32. In tests, mostly of metals' grain boundaries, a new search in a cell of about twice the area changed the easiest direction's value by 0.15 eV on average (8% of the mean value), and by over 0.1 eV in 7 of 12, and the other direction's by 0.13 eV on average (6% of the mean value), and by over 0.1 eV in 3 of 11. One ordered boundary or interface at 0 K isn't a real one, which is more disordered and has many routes.", "lab_check": "This sort missed its lab check, of activation energies in metals. Differences between guests in one metal were off by 0.41 eV, or 148% of their measured size. Differences between metals' self-diffusion were off by 0.50 eV, or 54% of their measured size. Most guests' measurements are of the triple product, which includes segregation, and were compared with the route's top over the guest in the perfect crystal. The median of three of our higher-energy boundaries stood for a polycrystal. Each was taken in its easiest direction, though a real polycrystal needs the harder ones too.", "clean_boundary": {"method": "r²SCAN", "crystal": "hcp", "disorientation_deg": 64.8, "energy_J_m2": 0.768, "excess_volume_A": 0.13, "work_of_separation_J_m2": 6.07, "roomiest_hole_radius_A": 2.03, "roomiest_hole_radius_in_the_bulk_A": 1.89, "repeat_in_coincidence_cells": 1, "found_by": "A search of 2,347 trials on interatomic potentials, ranked by the learned PET-MAD, varied the grains' slide, the boundary's number of atoms and its repeat, at the crystal's composition. r²SCAN relaxed the lowest candidates, and this is the lowest of those that ended soundly, or the simplest that ties with it."}, "in_the_perfect_crystal": [{"defect": "Ag on a site", "searched": {"PET-MAD": {"starts": 5, "forms": 1}, "r²SCAN": {"forms": 1}}, "forms": [{"form": "A", "Ag": {"neighbours_A": {"Ru": [2.69, 2.7, 2.7, 2.7, 2.7, 2.7, 2.74, 2.74, 2.74, 2.74, 2.74, 2.74]}, "next_atom_beyond_those_A": 3.77, "Voronoi_volume_A3": 14.2, "from_the_nearest_Ru_site_A": 0.0, "Bader_charge_e": -0.12}, "over_the_lowest_form_eV": {"r²SCAN": 0.0}}], "lowest_form_over_the_lowest_state_of_Ag_here_eV": {"r²SCAN": 0.0, "PBEsol": 0.0, "RPBE": 0.0}}, {"defect": "Ag in place of Ru, with one Ru vacancy", "searched": {"PET-MAD": {"starts": 40, "forms": 11, "paths": 35}, "r²SCAN": {"forms": 4, "paths": 3, "further_tops_looked_at": 1}}, "forms": [{"form": "A", "Ag": {"neighbours_A": {"Ru": [2.65, 2.66, 2.69, 2.69, 2.72, 2.74, 2.74, 2.76, 2.77, 2.78, 2.78]}, "next_atom_beyond_those_A": 3.7, "Voronoi_volume_A3": 15.6, "from_the_nearest_Ru_site_A": 0.11, "Bader_charge_e": -0.11}, "emptiest_Ru_site_before_it_was_emptied": {"neighbours_A": {"Ru": [2.64, 2.64, 2.64, 2.64, 2.64, 2.64, 2.7, 2.7, 2.7, 2.7, 2.7, 2.7]}, "next_atom_beyond_those_A": 3.78, "Voronoi_volume_A3": 13.5}, "nearest_atom_to_that_site_now_A": 2.54, "Ag_to_that_A": 2.54, "over_the_lowest_form_eV": {"r²SCAN": 0.0}}, {"form": "B", "Ag": {"neighbours_A": {"Ru": [2.67, 2.67, 2.69, 2.69, 2.7, 2.71, 2.73, 2.73, 2.77, 2.78, 2.86]}, "next_atom_beyond_those_A": 3.69, "Voronoi_volume_A3": 15.5, "from_the_nearest_Ru_site_A": 0.09, "Bader_charge_e": -0.12}, "emptiest_Ru_site_before_it_was_emptied": {"neighbours_A": {"Ru": [2.64, 2.64, 2.64, 2.64, 2.64, 2.64, 2.7, 2.7, 2.7, 2.7, 2.7, 2.7]}, "next_atom_beyond_those_A": 3.78, "Voronoi_volume_A3": 13.5}, "nearest_atom_to_that_site_now_A": 2.61, "Ag_to_that_A": 2.61, "over_the_lowest_form_eV": {"r²SCAN": 0.02}}, {"form": "C", "Ag": {"neighbours_A": {"Ru": [2.69, 2.69, 2.7, 2.7, 2.7, 2.7, 2.74, 2.74, 2.74, 2.74, 2.75, 2.75]}, "next_atom_beyond_those_A": 3.77, "Voronoi_volume_A3": 14.2, "from_the_nearest_Ru_site_A": 0.0, "Bader_charge_e": -0.11}, "emptiest_Ru_site_before_it_was_emptied": {"neighbours_A": {"Ru": [2.64, 2.64, 2.64, 2.64, 2.64, 2.64, 2.7, 2.7, 2.7, 2.7, 2.7, 2.7]}, "next_atom_beyond_those_A": 3.78, "Voronoi_volume_A3": 13.5}, "nearest_atom_to_that_site_now_A": 2.61, "Ag_to_that_A": 4.68, "over_the_lowest_form_eV": {"r²SCAN": 0.35}}], "lowest_form_over_the_lowest_state_of_Ag_here_eV": {"r²SCAN": 2.43, "PBEsol": 2.66, "RPBE": 2.27}, "main_hops": [{"hop": 1, "between_forms": ["B", "B"], "atoms_that_move_A": [["Ag", 2.52]], "Ag_at_the_top": {"neighbours_A": {"Ru": [2.46, 2.51, 2.51, 2.6, 2.87, 2.87, 2.88, 2.88]}, "next_atom_beyond_those_A": 3.48, "Voronoi_volume_A3": 17.5, "Bader_charge_e": -0.04}, "top_over_its_two_ends_eV": {"r²SCAN": [1.4, 1.4]}, "top_over_the_lowest_form_eV": {"r²SCAN": 1.42}}, {"hop": 2, "between_forms": ["B", "B"], "atoms_that_move_A": [["Ru", 2.76]], "Ru_at_the_top": {"neighbours_A": {"Ru": [2.35, 2.47, 2.47, 2.79, 2.8, 2.8, 2.8], "Ag": [2.6]}, "next_atom_beyond_those_A": 3.45, "Voronoi_volume_A3": 16.8, "Bader_charge_e": 0.1}, "top_over_its_two_ends_eV": {"r²SCAN": [2.23, 2.23]}, "top_over_the_lowest_form_eV": {"r²SCAN": 2.25}}, {"hop": 3, "between_forms": ["B", "C"], "atoms_that_move_A": [["Ru", 2.63]], "Ru_at_the_top": {"neighbours_A": {"Ru": [2.4, 2.44, 2.44, 2.54, 2.8, 2.8, 2.83, 2.83]}, "next_atom_beyond_those_A": 3.46, "Voronoi_volume_A3": 16.8, "Bader_charge_e": 0.08}, "top_over_its_two_ends_eV": {"r²SCAN": [2.34, 2.01]}, "top_over_the_lowest_form_eV": {"r²SCAN": 2.36}}], "lowest_route_in_any_direction": {"hops_in_a_repeat": 5, "repeat_A": 2.7, "highest_hop": 3, "migration_barrier_eV": {"r²SCAN": 2.36, "PBEsol": 2.45, "RPBE": 2.17}}}, {"defect": "Ag as an interstitial, or on a site beside an interstitial Ru atom", "not_calculated": "The learned potential put this defect's forms, and any routes that it found, over 1 eV above another's."}], "at_the_boundary": [{"defect": "Ag on a site", "searched": {"PET-MAD": {"starts": 20, "forms": 4}, "r²SCAN": {"forms": 2}}, "forms": [{"form": "A", "Ag": {"height_A": 0.0, "neighbours_A": {"Ru": [2.67, 2.74, 2.74, 2.75, 2.76, 2.76, 2.76, 2.76, 2.78, 2.78, 2.79, 2.79]}, "next_atom_beyond_those_A": 3.75, "Voronoi_volume_A3": 15.0, "from_the_nearest_Ru_site_A": 0.06, "Bader_charge_e": -0.11}, "over_the_lowest_form_eV": {"r²SCAN": 0.0}}], "lowest_form_over_the_lowest_state_of_Ag_here_eV": {"r²SCAN": 0.0, "PBEsol": 0.0, "RPBE": 0.0}}, {"defect": "Ag in place of Ru, with one Ru vacancy", "searched": {"PET-MAD": {"starts": 164, "forms": 132, "paths": 432}, "r²SCAN": {"forms": 12, "paths": 11, "further_tops_looked_at": 1}}, "forms": [{"form": "A", "Ag": {"height_A": 0.9, "neighbours_A": {"Ru": [2.66, 2.66, 2.69, 2.7, 2.72, 2.8, 2.82, 2.88, 2.89, 2.99]}, "next_atom_beyond_those_A": 3.35, "Voronoi_volume_A3": 17.4, "from_the_nearest_Ru_site_A": 0.36, "Bader_charge_e": -0.05}, "emptiest_Ru_site_before_it_was_emptied": {"height_A": 1.25, "neighbours_A": {"Ru": [2.5, 2.61, 2.63, 2.65, 2.65, 2.67, 2.67, 2.67, 2.68, 2.75, 2.76]}, "next_atom_beyond_those_A": 3.64, "Voronoi_volume_A3": 13.8}, "nearest_atom_to_that_site_now_A": 2.15, "Ag_to_that_A": 2.15, "over_the_lowest_form_eV": {"r²SCAN": 0.0}}, {"form": "B", "Ag": {"height_A": 0.05, "neighbours_A": {"Ru": [2.66, 2.72, 2.73, 2.74, 2.75, 2.77, 2.77, 2.77, 2.8, 2.81, 2.84]}, "next_atom_beyond_those_A": 3.74, "Voronoi_volume_A3": 16.0, "from_the_nearest_Ru_site_A": 0.11, "Bader_charge_e": -0.13}, "emptiest_Ru_site_before_it_was_emptied": {"height_A": 1.25, "neighbours_A": {"Ru": [2.5, 2.61, 2.63, 2.65, 2.65, 2.67, 2.67, 2.67, 2.68, 2.75, 2.76]}, "next_atom_beyond_those_A": 3.64, "Voronoi_volume_A3": 13.8}, "nearest_atom_to_that_site_now_A": 2.42, "Ag_to_that_A": 2.66, "over_the_lowest_form_eV": {"r²SCAN": 0.25}}, {"form": "C", "Ag": {"height_A": 1.24, "neighbours_A": {"Ru": [2.56, 2.63, 2.65, 2.72, 2.73, 2.79, 2.8, 2.8, 2.8, 2.84]}, "next_atom_beyond_those_A": 3.41, "Voronoi_volume_A3": 16.4, "from_the_nearest_Ru_site_A": 0.18, "Bader_charge_e": -0.1}, "emptiest_Ru_site_before_it_was_emptied": {"height_A": 1.25, "neighbours_A": {"Ru": [2.5, 2.61, 2.63, 2.65, 2.65, 2.67, 2.67, 2.67, 2.68, 2.75, 2.76]}, "next_atom_beyond_those_A": 3.64, "Voronoi_volume_A3": 13.8}, "nearest_atom_to_that_site_now_A": 2.38, "Ag_to_that_A": 2.48, "over_the_lowest_form_eV": {"r²SCAN": 0.33}}, {"form": "D", "Ag": {"height_A": 1.23, "neighbours_A": {"Ru": [2.56, 2.65, 2.65, 2.69, 2.71, 2.73, 2.75, 2.81, 2.84, 2.89]}, "next_atom_beyond_those_A": 3.39, "Voronoi_volume_A3": 16.3, "from_the_nearest_Ru_site_A": 0.19, "Bader_charge_e": -0.09}, "emptiest_Ru_site_before_it_was_emptied": {"height_A": 1.25, "neighbours_A": {"Ru": [2.5, 2.61, 2.63, 2.65, 2.65, 2.67, 2.67, 2.67, 2.68, 2.75, 2.76]}, "next_atom_beyond_those_A": 3.64, "Voronoi_volume_A3": 13.8}, "nearest_atom_to_that_site_now_A": 2.37, "Ag_to_that_A": 2.46, "over_the_lowest_form_eV": {"r²SCAN": 0.34}}, {"form": "E", "Ag": {"height_A": 1.2, "neighbours_A": {"Ru": [2.56, 2.64, 2.69, 2.7, 2.72, 2.74, 2.76, 2.77, 2.77, 2.8]}, "next_atom_beyond_those_A": 3.56, "Voronoi_volume_A3": 16.1, "from_the_nearest_Ru_site_A": 0.11, "Bader_charge_e": -0.12}, "emptiest_Ru_site_before_it_was_emptied": {"height_A": 0.0, "neighbours_A": {"Ru": [2.65, 2.65, 2.67, 2.67, 2.69, 2.69, 2.73, 2.73, 2.75, 2.75, 2.76, 2.76]}, "next_atom_beyond_those_A": 3.81, "Voronoi_volume_A3": 14.2}, "nearest_atom_to_that_site_now_A": 2.56, "Ag_to_that_A": 2.56, "over_the_lowest_form_eV": {"r²SCAN": 0.62}}, {"form": "F", "Ag": {"height_A": 1.23, "neighbours_A": {"Ru": [2.57, 2.68, 2.68, 2.7, 2.7, 2.71, 2.71, 2.71, 2.73, 2.77, 2.79]}, "next_atom_beyond_those_A": 3.62, "Voronoi_volume_A3": 14.6, "from_the_nearest_Ru_site_A": 0.02, "Bader_charge_e": -0.14}, "emptiest_Ru_site_before_it_was_emptied": {"height_A": 1.25, "neighbours_A": {"Ru": [2.5, 2.61, 2.63, 2.65, 2.65, 2.67, 2.67, 2.67, 2.68, 2.75, 2.76]}, "next_atom_beyond_those_A": 3.64, "Voronoi_volume_A3": 13.8}, "nearest_atom_to_that_site_now_A": 2.29, "Ag_to_that_A": 3.63, "over_the_lowest_form_eV": {"r²SCAN": 0.66}}, {"form": "G", "Ag": {"height_A": 1.25, "neighbours_A": {"Ru": [2.55, 2.66, 2.67, 2.69, 2.7, 2.71, 2.72, 2.72, 2.73, 2.78, 2.81]}, "next_atom_beyond_those_A": 3.63, "Voronoi_volume_A3": 14.6, "from_the_nearest_Ru_site_A": 0.01, "Bader_charge_e": -0.14}, "emptiest_Ru_site_before_it_was_emptied": {"height_A": 1.25, "neighbours_A": {"Ru": [2.5, 2.61, 2.63, 2.65, 2.65, 2.67, 2.67, 2.67, 2.68, 2.75, 2.76]}, "next_atom_beyond_those_A": 3.64, "Voronoi_volume_A3": 13.8}, "nearest_atom_to_that_site_now_A": 2.38, "Ag_to_that_A": 3.65, "over_the_lowest_form_eV": {"r²SCAN": 0.77}}, {"form": "H", "Ag": {"height_A": 1.22, "neighbours_A": {"Ru": [2.56, 2.67, 2.7, 2.7, 2.7, 2.7, 2.71, 2.75, 2.78, 2.79]}, "next_atom_beyond_those_A": 3.6, "Voronoi_volume_A3": 15.9, "from_the_nearest_Ru_site_A": 0.07, "Bader_charge_e": -0.12}, "emptiest_Ru_site_before_it_was_emptied": {"height_A": 0.0, "neighbours_A": {"Ru": [2.65, 2.65, 2.67, 2.67, 2.69, 2.69, 2.73, 2.73, 2.75, 2.75, 2.76, 2.76]}, "next_atom_beyond_those_A": 3.81, "Voronoi_volume_A3": 14.2}, "nearest_atom_to_that_site_now_A": 2.61, "Ag_to_that_A": 2.69, "over_the_lowest_form_eV": {"r²SCAN": 0.81}}], "lowest_form_over_the_lowest_state_of_Ag_here_eV": {"r²SCAN": 1.88, "PBEsol": 2.07, "RPBE": 1.73}, "main_hops": [{"hop": 1, "between_forms": ["C", "D"], "atoms_that_move_A": [["Ag", 2.28]], "Ag_at_the_top": {"height_A": 1.08, "neighbours_A": {"Ru": [2.52, 2.57, 2.57, 2.66, 2.68, 2.9, 2.94, 3.05, 3.07]}, "next_atom_beyond_those_A": 3.35, "Voronoi_volume_A3": 17.7, "Bader_charge_e": -0.05}, "top_over_its_two_ends_eV": {"r²SCAN": [0.4, 0.39]}, "top_over_the_lowest_form_eV": {"r²SCAN": 0.73}}, {"hop": 2, "between_forms": ["C", "G"], "atoms_that_move_A": [["Ru", 2.26]], "Ru_at_the_top": {"height_A": 0.08, "neighbours_A": {"Ru": [2.49, 2.54, 2.57, 2.79, 2.82, 2.95], "Ag": [2.85]}, "next_atom_beyond_those_A": 3.18, "Voronoi_volume_A3": 17.9, "Bader_charge_e": 0.14, "moment_muB": 1.07}, "top_over_its_two_ends_eV": {"r²SCAN": [1.28, 0.85]}, "top_over_the_lowest_form_eV": {"r²SCAN": 1.61}}, {"hop": 3, "between_forms": ["A", "G"], "atoms_that_move_A": [["Ru", 2.52]], "Ru_at_the_top": {"height_A": 1.11, "neighbours_A": {"Ru": [2.43, 2.49, 2.51, 2.69, 2.85, 2.9, 2.99], "Ag": [2.6]}, "next_atom_beyond_those_A": 3.16, "Voronoi_volume_A3": 17.0, "Bader_charge_e": 0.06}, "top_over_its_two_ends_eV": {"r²SCAN": [1.65, 0.89]}, "top_over_the_lowest_form_eV": {"r²SCAN": 1.65}}, {"hop": 4, "between_forms": ["H", "B"], "atoms_that_move_A": [["Ag", 2.6]], "Ag_at_the_top": {"height_A": 0.67, "neighbours_A": {"Ru": [2.43, 2.47, 2.61, 2.62, 2.74, 2.85]}, "next_atom_beyond_those_A": 3.21, "Voronoi_volume_A3": 18.2, "Bader_charge_e": -0.04}, "top_over_its_two_ends_eV": {"r²SCAN": [1.17, 1.73]}, "top_over_the_lowest_form_eV": {"r²SCAN": 1.98}}, {"hop": 5, "between_forms": ["F", "E"], "atoms_that_move_A": [["Ru", 2.73]], "Ru_at_the_top": {"height_A": 0.67, "neighbours_A": {"Ru": [2.32, 2.44, 2.51, 2.77, 2.82, 2.88, 3.01], "Ag": [2.9]}, "next_atom_beyond_those_A": 3.37, "Voronoi_volume_A3": 17.5, "Bader_charge_e": 0.11}, "top_over_its_two_ends_eV": {"r²SCAN": [1.5, 1.55]}, "top_over_the_lowest_form_eV": {"r²SCAN": 2.17}}], "lowest_route_along_[1-100]": {"hops_in_a_repeat": 16, "repeat_A": {"[1-100]": 4.68, "[11-2-3]": 5.05}, "highest_hop": 5, "migration_barrier_eV": {"r²SCAN": 2.17, "PBEsol": 2.24, "RPBE": 2.04}}, "lowest_route_along_[11-2-3]": {"hops_in_a_repeat": 10, "repeat_A": {"[1-100]": 0.0, "[11-2-3]": 5.05}, "highest_hop": 3, "migration_barrier_eV": {"r²SCAN": 1.65, "PBEsol": 1.66, "RPBE": 1.56}}}, {"defect": "Ag as an interstitial, or on a site beside an interstitial Ru atom", "not_calculated": "The learned potential put this defect's forms, and any routes that it found, over 1 eV above another's."}], "result": {"in the perfect crystal": {"carried_in_r²SCAN_by": "Ag in place of Ru, with one Ru vacancy", "activation_energy_eV": {"r²SCAN": 4.79, "PBEsol": 5.11, "RPBE": 4.45}}, "along [1-100]": {"carried_in_r²SCAN_by": "Ag in place of Ru, with one Ru vacancy", "activation_energy_eV": {"r²SCAN": 4.04, "PBEsol": 4.31, "RPBE": 3.77}}, "along [11-2-3]": {"carried_in_r²SCAN_by": "Ag in place of Ru, with one Ru vacancy", "activation_energy_eV": {"r²SCAN": 3.53, "PBEsol": 3.74, "RPBE": 3.29}}, "easiest_top_over_the_lowest_state_in_the_perfect_crystal_eV": {"r²SCAN": 3.06, "PBEsol": 3.28, "RPBE": 2.84}, "easiest_direction_less_the_perfect_crystal_eV": {"r²SCAN": -1.26, "PBEsol": -1.37, "RPBE": -1.16}, "with_the_segregation_energy_counted": {"about": "That difference plus the segregation energy is the change in the activation energy of the flux of Ag, while it's dilute and in equilibrium with the perfect crystal. A strongly bound one soon fills its sites, and then gains less.", "easiest_direction_less_the_perfect_crystal_eV": {"r²SCAN": -1.73, "PBEsol": -1.83, "RPBE": -1.61}, "agreement": "The methods agree on the sign. In r²SCAN, PBEsol and RPBE that flux has a lower activation energy along the boundary. They span 0.22 eV, or 12% of the largest."}, "second_code": "On the same structures and the relaxations' k-points, r²SCAN gives the easiest route a migration barrier of 1.63 eV in our DFT code and 1.63 eV in VASP, 0% apart.", "log10_rates": {"about": "The common logarithm of (kT/h) exp(−E/kT), per second, with that activation energy as E. The prefactor is assumed, and entropies and correlation are left out, so it may be off by a few powers of ten.", "at_100_C": {"easiest direction": {"r²SCAN": -34.8, "PBEsol": -37.6, "RPBE": -31.5, "spread": 6.1}, "perfect crystal": {"r²SCAN": -51.8, "PBEsol": -56.1, "RPBE": -47.2, "spread": 8.9}}, "at_400_C": {"easiest direction": {"r²SCAN": -13.3, "PBEsol": -14.9, "RPBE": -11.5, "spread": 3.4}, "perfect crystal": {"r²SCAN": -22.7, "PBEsol": -25.1, "RPBE": -20.2, "spread": 4.9}}}}, "structures": {"of": "Ag in place of Ru, with one Ru vacancy, at the boundary, relaxed in r²SCAN", "cell_A": [[9.3673, 5.0477, 0.0], [0.0, 10.0955, 0.0], [0.0, 0.0, 25.3809]], "boundary_at_z_A": 12.69, "symbols": "Ru Ru Ru Ru Ru Ru Ru Ru Ru Ru Ru Ru Ru Ru Ru Ru Ru Ru Ru Ru Ru Ru Ru Ru Ru Ru Ru Ru Ru Ru Ru Ru Ru Ru Ru Ru Ru Ru Ru Ru Ru Ru Ru Ru Ru Ru Ru Ru Ru Ru Ru Ru Ru Ru Ru Ru Ru Ru Ru Ru Ru Ru Ru Ru Ru Ru Ru Ru Ru Ru Ru Ru Ru Ru Ru Ru Ru Ru Ru Ru Ru Ru Ru Ru Ru Ru Ru Ru Ru Ru Ru Ru Ru Ru Ru Ru Ru Ru Ru Ru Ru Ru Ru Ru Ru Ru Ru Ru Ru Ru Ru Ru Ru Ru Ru Ru Ru Ru Ru Ru Ru Ru Ru Ru Ru Ru Ru Ru Ru Ru Ru Ru Ru Ru Ru Ru Ru Ru Ru Ru Ru Ru Ru Ru Ru Ru Ru Ru Ru Ru Ru Ru Ru Ru Ru Ru Ru Ru Ru Ru Ru Ru Ru Ru Ru Ru Ru Ru Ru Ru Ru Ru Ru Ru Ag", "lowest_form_A": [[0.76, 2.33, 0.0], [1.58, 4.86, 0.0], [3.11, 3.06, 1.25], [3.92, 0.54, 1.25], [3.11, 3.06, 24.13], [3.92, 0.54, 24.13], [0.76, 7.38, 0.0], [1.58, 9.9, 0.0], [3.11, 8.11, 1.25], [3.92, 5.59, 1.25], [3.11, 8.11, 24.13], [3.92, 5.59, 24.13], [5.45, 7.38, 0.0], [6.26, 9.9, 0.0], [7.79, 8.11, 1.25], [8.6, 5.59, 1.25], [7.79, 8.11, 24.13], [8.6, 5.59, 24.13], [5.45, 12.43, 0.0], [6.26, 14.95, 0.0], [7.79, 13.16, 1.25], [8.6, 10.64, 1.25], [7.79, 13.16, 24.13], [8.6, 10.64, 24.13], [1.58, 1.25, 2.33], [0.76, 3.77, 2.33], [3.9, 1.97, 3.51], [3.12, 4.5, 3.51], [1.56, 2.69, 4.63], [0.78, 0.17, 4.63], [3.9, 3.43, 5.79], [3.12, 0.92, 5.79], [0.77, 1.63, 6.91], [1.55, 4.14, 6.92], [3.11, 2.36, 8.08], [3.9, 4.88, 8.07], [0.79, 3.09, 9.22], [1.56, 0.55, 9.18], [3.91, 1.28, 10.36], [3.1, 3.82, 10.37], [0.73, 4.55, 11.44], [3.99, 2.68, 12.72], [3.18, 0.16, 12.74], [0.78, 4.47, 13.94], [3.08, 3.79, 15.01], [3.91, 1.28, 15.04], [0.81, 3.07, 16.14], [1.58, 0.56, 16.19], [3.12, 2.35, 17.3], [3.9, 4.87, 17.3], [0.78, 1.62, 18.47], [1.56, 4.14, 18.46], [3.91, 3.42, 19.59], [3.13, 0.91, 19.6], [1.56, 2.69, 20.75], [0.79, 0.17, 20.75], [3.91, 1.97, 21.87], [3.12, 4.5, 21.87], [0.76, 3.77, 23.05], [1.58, 1.25, 23.06], [1.58, 6.3, 2.33], [0.76, 8.82, 2.33], [3.9, 7.02, 3.51], [3.12, 9.54, 3.51], [1.56, 7.74, 4.62], [0.78, 5.22, 4.63], [3.9, 8.48, 5.78], [3.12, 5.95, 5.79], [0.78, 6.67, 6.92], [1.56, 9.2, 6.94], [3.12, 7.41, 8.07], [3.9, 9.93, 8.07], [0.77, 8.12, 9.19], [1.57, 5.6, 9.2], [3.91, 6.32, 10.37], [3.1, 8.84, 10.36], [1.57, 7.03, 11.44], [0.78, 9.52, 11.47], [3.93, 7.74, 12.69], [3.11, 5.21, 12.7], [1.58, 7.03, 13.94], [0.83, 9.59, 13.91], [3.11, 8.83, 15.02], [3.91, 6.3, 15.02], [0.78, 8.13, 16.18], [1.57, 5.59, 16.18], [3.13, 7.4, 17.31], [3.91, 9.92, 17.32], [0.79, 6.67, 18.46], [1.57, 9.2, 18.44], [3.91, 8.47, 19.6], [3.12, 5.94, 19.58], [1.56, 7.74, 20.76], [0.78, 5.22, 20.75], [3.91, 7.02, 21.87], [3.12, 9.54, 21.87], [0.76, 8.82, 23.05], [1.58, 6.3, 23.05], [6.26, 6.3, 2.33], [5.44, 8.82, 2.33], [8.59, 7.02, 3.51], [7.8, 9.54, 3.51], [6.24, 7.74, 4.63], [5.46, 5.22, 4.63], [8.59, 8.48, 5.79], [7.8, 5.96, 5.79], [5.46, 6.67, 6.92], [6.24, 9.19, 6.91], [7.8, 7.41, 8.06], [8.59, 9.92, 8.07], [5.45, 8.12, 9.19], [6.27, 5.6, 9.2], [8.57, 6.31, 10.36], [7.78, 8.85, 10.36], [6.26, 7.04, 11.44], [5.44, 9.55, 11.44], [8.5, 7.78, 12.71], [7.78, 5.26, 12.7], [6.26, 7.04, 13.95], [5.45, 9.55, 13.95], [7.8, 8.84, 15.03], [8.61, 6.31, 15.02], [5.46, 8.12, 16.2], [6.29, 5.6, 16.18], [7.81, 7.4, 17.32], [8.6, 9.91, 17.31], [5.47, 6.66, 18.47], [6.25, 9.19, 18.47], [8.59, 8.47, 19.59], [7.81, 5.95, 19.6], [6.25, 7.74, 20.76], [5.46, 5.21, 20.76], [8.6, 7.02, 21.88], [7.8, 9.54, 21.87], [5.45, 8.82, 23.05], [6.27, 6.3, 23.06], [6.26, 11.34, 2.32], [5.45, 13.87, 2.33], [8.59, 12.07, 3.51], [7.8, 14.59, 3.51], [6.24, 12.79, 4.63], [5.46, 10.27, 4.63], [8.59, 13.53, 5.78], [7.8, 11.0, 5.79], [5.46, 11.72, 6.91], [6.24, 14.24, 6.91], [7.8, 12.44, 8.07], [8.58, 14.98, 8.07], [5.45, 13.18, 9.19], [6.23, 10.65, 9.2], [8.59, 11.37, 10.37], [7.79, 13.89, 10.37], [6.25, 12.09, 11.44], [5.46, 14.61, 11.45], [8.59, 12.82, 12.7], [7.76, 10.3, 12.69], [6.27, 12.09, 13.95], [5.47, 14.61, 13.94], [7.81, 13.88, 15.02], [8.63, 11.35, 15.0], [5.48, 13.18, 16.19], [6.24, 10.64, 16.18], [7.81, 12.43, 17.3], [8.59, 14.97, 17.32], [5.47, 11.71, 18.47], [6.25, 14.23, 18.47], [8.6, 13.52, 19.59], [7.81, 11.0, 19.59], [6.25, 12.79, 20.76], [5.47, 10.26, 20.76], [8.59, 12.07, 21.87], [7.81, 14.59, 21.87], [5.45, 13.87, 23.05], [6.26, 11.34, 23.06], [1.52, 2.0, 11.79]], "top_of_the_easiest_route_A": [[0.76, 2.33, 0.0], [1.58, 4.86, 0.0], [3.11, 3.06, 1.25], [3.92, 0.54, 1.25], [3.11, 3.06, 24.13], [3.92, 0.54, 24.13], [0.76, 7.38, 0.0], [1.58, 9.9, 0.0], [3.11, 8.11, 1.25], [3.92, 5.59, 1.25], [3.11, 8.11, 24.13], [3.92, 5.59, 24.13], [5.45, 7.38, 0.0], [6.26, 9.9, 0.0], [7.79, 8.11, 1.25], [8.6, 5.59, 1.25], [7.79, 8.11, 24.13], [8.6, 5.59, 24.13], [5.45, 12.43, 0.0], [6.26, 14.95, 0.0], [7.79, 13.16, 1.25], [8.6, 10.64, 1.25], [7.79, 13.16, 24.13], [8.6, 10.64, 24.13], [1.58, 1.25, 2.32], [0.76, 3.77, 2.33], [3.9, 1.97, 3.51], [3.11, 4.49, 3.51], [1.55, 2.68, 4.63], [0.77, 0.16, 4.63], [3.89, 3.42, 5.79], [3.11, 0.9, 5.78], [0.76, 1.62, 6.91], [1.54, 4.13, 6.92], [3.1, 2.34, 8.08], [3.88, 4.86, 8.06], [0.75, 3.09, 9.2], [1.55, 0.51, 9.15], [3.92, 1.25, 10.35], [3.11, 3.82, 10.35], [0.74, 4.51, 11.55], [3.92, 2.7, 12.75], [3.15, 0.16, 12.74], [1.31, 3.14, 13.8], [3.22, 3.86, 15.12], [3.91, 1.28, 15.04], [0.79, 3.1, 16.23], [1.59, 0.57, 16.19], [3.14, 2.35, 17.31], [3.94, 4.89, 17.35], [0.8, 1.63, 18.46], [1.58, 4.16, 18.49], [3.92, 3.44, 19.6], [3.14, 0.92, 19.6], [1.57, 2.7, 20.76], [0.8, 0.18, 20.75], [3.92, 1.98, 21.88], [3.13, 4.5, 21.88], [0.77, 3.78, 23.05], [1.58, 1.25, 23.06], [1.58, 6.29, 2.32], [0.76, 8.82, 2.33], [3.9, 7.02, 3.51], [3.11, 9.54, 3.51], [1.55, 7.74, 4.62], [0.77, 5.21, 4.62], [3.89, 8.47, 5.78], [3.1, 5.94, 5.79], [0.77, 6.66, 6.92], [1.54, 9.18, 6.92], [3.1, 7.38, 8.08], [3.88, 9.92, 8.07], [0.76, 8.09, 9.18], [1.54, 5.56, 9.23], [3.9, 6.31, 10.37], [3.08, 8.82, 10.37], [1.55, 7.01, 11.45], [0.75, 9.48, 11.45], [3.93, 7.74, 12.7], [3.08, 5.17, 12.71], [1.57, 7.02, 13.96], [0.84, 9.57, 13.9], [3.1, 8.83, 15.01], [3.93, 6.34, 15.02], [0.79, 8.13, 16.18], [1.56, 5.6, 16.14], [3.14, 7.4, 17.31], [3.93, 9.92, 17.32], [0.8, 6.68, 18.46], [1.58, 9.21, 18.44], [3.92, 8.48, 19.6], [3.14, 5.97, 19.6], [1.57, 7.75, 20.76], [0.79, 5.22, 20.76], [3.92, 7.03, 21.88], [3.13, 9.55, 21.87], [0.77, 8.82, 23.05], [1.58, 6.3, 23.06], [6.26, 6.29, 2.32], [5.44, 8.82, 2.33], [8.58, 7.01, 3.51], [7.79, 9.54, 3.51], [6.23, 7.73, 4.63], [5.45, 5.21, 4.62], [8.57, 8.47, 5.78], [7.79, 5.94, 5.78], [5.45, 6.65, 6.91], [6.23, 9.18, 6.91], [7.79, 7.4, 8.06], [8.57, 9.91, 8.07], [5.44, 8.11, 9.18], [6.24, 5.58, 9.19], [8.53, 6.28, 10.33], [7.76, 8.83, 10.35], [6.22, 7.01, 11.43], [5.43, 9.54, 11.44], [8.49, 7.78, 12.65], [7.78, 5.24, 12.67], [6.28, 7.04, 13.94], [5.44, 9.56, 13.94], [7.84, 8.86, 15.01], [8.65, 6.33, 14.98], [5.51, 8.13, 16.18], [6.3, 5.62, 16.18], [7.83, 7.42, 17.31], [8.61, 9.93, 17.3], [5.48, 6.68, 18.47], [6.27, 9.2, 18.47], [8.6, 8.49, 19.6], [7.82, 5.96, 19.6], [6.26, 7.74, 20.76], [5.48, 5.22, 20.76], [8.6, 7.02, 21.87], [7.81, 9.55, 21.87], [5.45, 8.82, 23.06], [6.27, 6.3, 23.06], [6.26, 11.34, 2.32], [5.44, 13.86, 2.33], [8.58, 12.06, 3.51], [7.79, 14.59, 3.5], [6.24, 12.78, 4.63], [5.46, 10.26, 4.63], [8.58, 13.52, 5.78], [7.79, 10.99, 5.79], [5.44, 11.7, 6.91], [6.23, 14.22, 6.91], [7.79, 12.43, 8.07], [8.57, 14.96, 8.07], [5.43, 13.16, 9.19], [6.22, 10.63, 9.19], [8.59, 11.35, 10.38], [7.77, 13.87, 10.37], [6.23, 12.06, 11.45], [5.43, 14.59, 11.46], [8.59, 12.8, 12.72], [7.74, 10.29, 12.68], [6.26, 12.1, 13.94], [5.48, 14.62, 13.94], [7.82, 13.9, 15.02], [8.64, 11.39, 15.0], [5.48, 13.19, 16.2], [6.25, 10.66, 16.18], [7.83, 12.45, 17.31], [8.61, 14.99, 17.31], [5.48, 11.72, 18.47], [6.27, 14.25, 18.48], [8.61, 13.52, 19.59], [7.82, 11.01, 19.59], [6.26, 12.79, 20.76], [5.47, 10.27, 20.76], [8.6, 12.08, 21.87], [7.81, 14.6, 21.87], [5.45, 13.87, 23.05], [6.27, 11.35, 23.06], [1.52, 1.91, 11.52]]}, "run_times": ["search for forms and paths on the learned potential PET-MAD, 12 runs (95 to 176 atoms): 2 to 2,377 s each on 8 vCPUs (AMD EPYC, Intel Xeon).", "search for forms and paths on the learned potential PET-MAD, 2 runs (175 to 177 atoms): 1,412 to 6,771 s each on 16 vCPUs (AMD EPYC, Intel Xeon).", "force constants on the learned potential PET-MAD, from which DFT's optimiser starts, 7 runs (175 to 176 atoms): 59 to 223 s each on 8 vCPUs (AMD EPYC, Intel Xeon).", "r²SCAN relaxations of forms, paths and saddles in our DFT code, 8 runs (175 to 176 atoms): 25 to 80 s each on one H100.", "r²SCAN single point, with a search for lower electronic states, in our DFT code, 14 runs (175 to 176 atoms): 63 to 82 s each on one H100.", "PBEsol stresses of the perfect crystal, for its lattice, in our DFT code (2 atoms): 13 s on 16 vCPUs (AMD EPYC).", "PBEsol single point, with a search for lower electronic states, in our DFT code, 5 runs (175 to 176 atoms): 27 to 39 s each on one H100.", "RPBE stresses of the perfect crystal, for its lattice, in our DFT code (2 atoms): 13 s on 16 vCPUs (AMD EPYC).", "RPBE single point, with a search for lower electronic states, in our DFT code, 6 runs (175 to 176 atoms): 27 to 39 s each on one H100.", "r²SCAN single point, with a search for lower electronic states, in our DFT code (176 atoms): 61 s on one H200.", "PBEsol single point, with a search for lower electronic states, in our DFT code (176 atoms): 31 s on one H200.", "r²SCAN relaxations of forms, paths and saddles in our DFT code, 7 runs (95 to 96 atoms): 186 to 672 s each on 8 vCPUs (AMD EPYC 9755).", "r²SCAN single point, with a search for lower electronic states, in our DFT code, 8 runs (95 to 96 atoms): 676 to 1,544 s each on 8 vCPUs (AMD EPYC, AMD EPYC 9755, Intel Xeon).", "PBEsol single point, with a search for lower electronic states, in our DFT code, 5 runs (95 to 96 atoms): 238 to 544 s each on 8 vCPUs (AMD EPYC, AMD EPYC 9755).", "RPBE single point, with a search for lower electronic states, in our DFT code, 5 runs (95 to 96 atoms): 251 to 894 s each on 8 vCPUs (AMD EPYC, AMD EPYC 9755, Intel Xeon)."]}